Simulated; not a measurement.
{"material": "Im-3m Nb(110) on P4/nmm PrOBr(001)", "family": "metals on semiconductors and insulators", "design": {"substrate": "PrOBr", "film": "Nb", "fit": 1}, "method": "One abrupt interface between two stoichiometric slabs in vacuum, at 0 K, with the film strained to the substrate. Indices are on the axes of each space group's standard setting. Each crystal was relaxed beforehand in r²SCAN+rVV10 in VASP. The learned potential PET-MAD ranked its faces and endings, and with D3 chose the arrangement, and but for magnetic metals and some other magnets set the film's thinning and inner displacements and each slab's far face, which DFT holds as they are. r²SCAN+rVV10 in our DFT code (PAW, 480 eV, dipole correction) relaxed up to 6 Å on each side of the interface, and the same atoms of each slab alone, for up to three pairs of endings. The values are those of the pair with the highest work of separation less the cost of its two cuts, which is the potential's less what the bare slabs gain in DFT. Band edges are those of the unstrained bulk crystals in HSE06, plus any spin–orbit shift from r²SCAN in VASP, lined up by the atoms' potentials in each slab's middle, and followed to the interface along any field there.", "check_against_measurements": {"summary": "The barriers were compared with published measurements on 249 pairs, whatever face was measured and with a pair's two barriers related by its measured gap, and were 0.45 eV off for electrons and 0.53 for holes (root mean square), with the largest misses on wide gaps. Their differences between two substrates under one metal beat predicting none, though for electrons only narrowly without the gaps of over 5 eV, but those between two metals on one substrate didn't: they were 0.44 eV off against 0.38, though 70% of those measured at 0.2 eV or more had the right sign. The works were compared with those of 62 pairs, mostly from liquid drops on ceramics or glass and then raised by 28% (the median by which the solid metals' calculated surface energies exceed their liquids' measured surface tensions), and were 0.76 J/m² too high on average, most of all on nitrides, SiC and diamond, and their differences were worse than predicting none (1.04 against 0.54 J/m²). The dipole is unchecked. Where two metals' barriers were calculated to differ by 0.65 eV or more, the measured difference was typically a third of that, so a ranking of metals is the calculation's, and may not hold in real contacts. The 25 electron barriers that were calculated at 0.6 eV or less, with 1.5 eV or more for holes, were 0.5 eV too low on average. About a fifth of the library was added after this comparison: most of its magnets, ordered alloys and semimetals, every crystal of over 24 atoms, and those with Pr, Nd or a noble gas. Eleven electron barriers with those metals, seven of them Cr's, were then 0.77 eV off, or 0.43 without Cr on BN, which was 2.2 eV too low. Three more were stopped unfinished.", "properties": {"electron barrier": {"bar": "missed, with an error in a change of substrate of 0.63 eV, against a bar of 0.40 and 1.31 for predicting no change", "least_change_taken_as_resolved": "0.65 eV"}, "hole barrier": {"bar": "missed, with an error in a change of substrate of 0.80 eV, against a bar of 0.40 and 1.71 for predicting no change", "least_change_taken_as_resolved": "0.8 eV"}}, "failed": {"a barrier's change between two metals on one substrate": "an error of 0.44 eV, against a bar of 0.40 and 0.38 for predicting no change", "work of separation": "an error in a change of 1.04 J/m², against a bar of 0.45 and 0.54 for predicting no change"}}, "known_limit": "Against measurements of liquid metals on crystals with a gap, this method's works of separation did worse than predicting no change. They are those of ideal, clean faces, and can be many times the measured ones, above all on diamond, SiC and nitrides.", "warnings": ["The 4f electrons of Pr are held in the core, as for a trivalent atom, by pslibrary's PAW files with an added f projector that was set by agreement with VASP.", "In real PrOBr, 4f levels can lie inside this gap, which may then be narrower by over 1 eV, with a higher valence edge, and neither code has them.", "Nothing tests how far the two crystals would react in time, or whether this interface could be grown. Other faces, endings or oxygen contents can give very different values."], "substrate": {"formula": "PrOBr", "space_group": "P4/nmm", "lattice_lengths_A": [4.102, 4.102, 7.367], "face": "(001)", "cells_in_the_ending": 1, "outer_planes_before_relaxing": "Br, Pr at 1.5 Å, O₂ at 2.7 Å", "on_the_relaxed_bare_face": "each element's outermost atom lies at a depth of 0.0 Å for Br, 1.6 Å for Pr and 2.8 Å for O", "hse06_gap_eV": 5.38, "r2scan_rvv10_gap_without_spin_orbit_coupling_eV": 4.8, "spin_orbit_coupling_included": true, "bare_ionisation_energy_eV": 7.69, "bare_electron_affinity_eV": 2.32}, "film": {"formula": "Nb", "space_group": "Im-3m", "lattice_lengths_A": [3.294, 3.294, 3.294], "face": "(110)", "cells_in_the_ending": 1, "outer_planes_before_relaxing": "Nb, Nb at 2.3 Å", "note": "The lattice lengths are the unstrained crystal's, and the bare levels the strained film's.", "bare_work_function_eV": 4.7}, "fit": "9 cells of Nb(110) on 4 of PrOBr(001), with [1-1-1] along [100], in 67.3 Å² and 117 atoms; the film is strained by +1.7% and −4.1% in the plane and +2.1% along its normal", "values": {"electron_barrier_eV": 1.39, "hole_barrier_eV": 3.99, "work_of_separation_J_per_m2": 0.57, "shortest_distance_across_A": 2.7, "interface_dipole_eV": 1.0}, "standard_errors": {}, "definitions": {"electron_barrier_eV": "The substrate's conduction edge less the Fermi level.", "hole_barrier_eV": "The Fermi level less the substrate's valence edge.", "work_of_separation_J_per_m2": "The energy to part the interface into two relaxed slabs, with the film still strained.", "shortest_distance_across_A": "The shortest distance between an atom of the substrate and one of the film.", "interface_dipole_eV": "How far joining raises the film's levels against the substrate's, from where a common vacuum level puts them."}, "search": ["the learned potential PET-MAD, with D3's dispersion, relaxed 32 placings, and has a work of separation of 0.71 J/m² for this one", "PrOBr ends, before relaxing and in one cell of its face, in Br, Pr at 1.5 Å, O₂ at 2.7 Å", "the potential has no spin, and was given La in place of Pr"], "other_endings": [], "bonding": "shortest distance across 2.70 Å (Nb–Br, the film's atom first); contacts within 1.17 times their covalent radii and 0.7 Å of both atoms' shortest: Nb–Br 14.9 per nm² at 2.70–3.17 Å", "structure": {"cell_A": [[8.205, 0.0, 0.0], [0.0, 8.205, 0.0], [0.0, 0.0, 46.08]], "symbols": "Br Pr O O Pr Br Br Pr O O Pr Br Br Pr O O Pr Br Br Pr O O Pr Br Br Pr O O Pr Br Br Pr O O Pr Br Br Pr O O Pr Br Br Pr O O Pr Br Br Pr O O Pr Br Br Pr O O Pr Br Br Pr O O Pr Br Br Pr O O Pr Br Nb Nb Nb Nb Nb Nb Nb Nb Nb Nb Nb Nb Nb Nb Nb Nb Nb Nb Nb Nb Nb Nb Nb Nb Nb Nb Nb Nb Nb Nb Nb Nb Nb Nb Nb Nb Nb Nb Nb Nb Nb Nb Nb Nb Nb", "substrate_atoms": 72, "positions_from_the_learned_potential_A": [[2.05, 0.0, 6.99], [0.0, 2.05, 8.59], [0.01, 0.0, 9.81], [2.06, 2.05, 9.8], [2.05, 0.0, 11.02], [0.0, 2.05, 12.53], [2.05, 0.0, 14.55], [0.0, 2.05, 16.04], [0.0, 0.0, 17.22], [2.05, 2.05, 17.22], [2.05, 0.0, 18.41], [0.0, 2.05, 19.9], [2.05, 0.0, 21.91], [8.19, 2.04, 23.34], [8.2, 0.01, 24.61], [2.05, 2.05, 24.62], [2.05, 0.01, 25.76], [8.13, 1.8, 27.53], [2.05, 4.1, 6.99], [0.0, 6.15, 8.59], [0.01, 4.1, 9.81], [2.06, 6.15, 9.8], [2.05, 4.1, 11.02], [0.0, 6.15, 12.53], [2.05, 4.1, 14.55], [0.0, 6.15, 16.04], [0.0, 4.1, 17.22], [2.05, 6.15, 17.22], [2.05, 4.1, 18.41], [0.0, 6.15, 19.9], [2.05, 4.1, 21.91], [0.0, 6.16, 23.33], [8.2, 4.09, 24.61], [2.05, 6.16, 24.56], [2.05, 4.1, 25.74], [0.13, 6.15, 27.21], [6.15, 0.0, 6.99], [4.11, 2.05, 8.59], [4.11, 0.0, 9.81], [6.16, 2.05, 9.8], [6.15, 0.0, 11.02], [4.1, 2.05, 12.53], [6.15, 0.0, 14.55], [4.1, 2.05, 16.04], [4.1, 0.0, 17.22], [6.15, 2.05, 17.22], [6.15, 0.0, 18.41], [4.1, 2.05, 19.9], [6.15, 0.0, 21.91], [4.12, 2.06, 23.34], [4.11, 0.02, 24.61], [6.15, 2.05, 24.66], [6.14, 8.18, 25.79], [4.14, 2.33, 27.54], [6.15, 4.1, 6.99], [4.11, 6.15, 8.59], [4.11, 4.1, 9.81], [6.16, 6.15, 9.8], [6.15, 4.1, 11.02], [4.1, 6.15, 12.53], [6.15, 4.1, 14.55], [4.1, 6.15, 16.04], [4.1, 4.1, 17.22], [6.15, 6.15, 17.22], [6.15, 4.1, 18.41], [4.1, 6.15, 19.9], [6.15, 4.1, 21.91], [4.1, 6.15, 23.33], [4.12, 4.1, 24.6], [6.16, 6.15, 24.6], [6.17, 4.13, 25.78], [3.99, 6.15, 27.18], [3.84, 0.7, 39.09], [2.93, 7.54, 36.83], [3.84, 0.7, 34.44], [2.94, 7.5, 32.06], [3.88, 0.69, 29.73], [4.75, 6.17, 39.09], [3.84, 4.8, 36.83], [4.76, 6.17, 34.44], [3.82, 4.82, 32.06], [4.79, 6.2, 29.71], [1.11, 0.7, 39.09], [0.2, 7.54, 36.83], [1.11, 0.7, 34.44], [0.22, 7.53, 32.06], [1.24, 0.63, 29.82], [2.02, 6.17, 39.09], [1.11, 4.8, 36.83], [2.02, 6.17, 34.44], [1.1, 4.85, 32.06], [2.02, 6.18, 29.56], [2.93, 3.44, 39.09], [2.02, 2.07, 36.83], [2.93, 3.44, 34.44], [2.02, 2.07, 32.06], [2.81, 3.51, 29.84], [6.58, 0.7, 39.09], [5.67, 7.54, 36.83], [6.58, 0.7, 34.44], [5.67, 7.54, 32.09], [6.61, 0.66, 29.8], [7.49, 6.17, 39.09], [6.58, 4.8, 36.83], [7.49, 6.17, 34.44], [6.57, 4.81, 32.09], [7.45, 6.16, 29.72], [0.2, 3.44, 39.09], [7.49, 2.07, 36.83], [0.2, 3.44, 34.44], [7.49, 2.07, 32.05], [0.15, 3.46, 29.73], [5.66, 3.44, 39.09], [4.75, 2.07, 36.83], [5.67, 3.44, 34.44], [4.76, 2.07, 32.05], [5.65, 3.49, 29.8]], "relaxed_positions_A": [[2.05, 0.0, 6.99], [0.0, 2.05, 8.59], [0.01, 0.0, 9.81], [2.06, 2.05, 9.8], [2.05, 0.0, 11.02], [0.0, 2.05, 12.53], [2.05, 0.0, 14.55], [0.0, 2.05, 16.04], [0.0, 0.0, 17.22], [2.05, 2.05, 17.22], [2.05, 0.0, 18.41], [0.0, 2.05, 19.9], [2.05, 0.0, 21.91], [8.2, 2.04, 23.4], [8.2, 0.01, 24.59], [2.05, 2.05, 24.61], [2.05, 0.0, 25.77], [8.16, 1.85, 27.42], [2.05, 4.1, 6.99], [0.0, 6.15, 8.59], [0.01, 4.1, 9.81], [2.06, 6.15, 9.8], [2.05, 4.1, 11.02], [0.0, 6.15, 12.53], [2.05, 4.1, 14.55], [0.0, 6.15, 16.04], [0.0, 4.1, 17.22], [2.05, 6.15, 17.22], [2.05, 4.1, 18.41], [0.0, 6.15, 19.9], [2.05, 4.1, 21.91], [-0.0, 6.15, 23.4], [8.2, 4.08, 24.6], [2.05, 6.15, 24.56], [2.05, 4.1, 25.77], [0.09, 6.16, 27.11], [6.15, 0.0, 6.99], [4.11, 2.05, 8.59], [4.11, 0.0, 9.81], [6.16, 2.05, 9.8], [6.15, 0.0, 11.02], [4.1, 2.05, 12.53], [6.15, 0.0, 14.55], [4.1, 2.05, 16.04], [4.1, 0.0, 17.22], [6.15, 2.05, 17.22], [6.15, 0.0, 18.41], [4.1, 2.05, 19.9], [6.15, 0.0, 21.91], [4.11, 2.06, 23.4], [4.11, 0.02, 24.6], [6.15, 2.05, 24.64], [6.14, 8.19, 25.79], [4.14, 2.27, 27.43], [6.15, 4.1, 6.99], [4.11, 6.15, 8.59], [4.11, 4.1, 9.81], [6.16, 6.15, 9.8], [6.15, 4.1, 11.02], [4.1, 6.15, 12.53], [6.15, 4.1, 14.55], [4.1, 6.15, 16.04], [4.1, 4.1, 17.22], [6.15, 6.15, 17.22], [6.15, 4.1, 18.41], [4.1, 6.15, 19.9], [6.15, 4.1, 21.91], [4.1, 6.15, 23.4], [4.11, 4.09, 24.59], [6.15, 6.15, 24.59], [6.16, 4.12, 25.79], [4.02, 6.15, 27.1], [3.85, 0.69, 39.05], [2.94, 7.53, 36.79], [3.85, 0.69, 34.4], [2.96, 7.48, 32.03], [3.88, 0.65, 29.7], [4.76, 6.16, 39.05], [3.85, 4.8, 36.79], [4.76, 6.16, 34.4], [3.83, 4.8, 32.02], [4.79, 6.15, 29.68], [1.11, 0.69, 39.05], [0.2, 7.53, 36.79], [1.11, 0.69, 34.4], [0.23, 7.53, 32.02], [1.22, 0.67, 29.75], [2.02, 6.16, 39.05], [1.11, 4.8, 36.79], [2.03, 6.16, 34.4], [1.09, 4.84, 32.02], [2.02, 6.16, 29.57], [2.93, 3.43, 39.05], [2.02, 2.06, 36.79], [2.94, 3.43, 34.4], [2.03, 2.06, 32.02], [2.84, 3.45, 29.75], [6.58, 0.69, 39.05], [5.67, 7.53, 36.79], [6.58, 0.69, 34.4], [5.68, 7.52, 32.05], [6.63, 0.65, 29.78], [7.49, 6.16, 39.05], [6.58, 4.8, 36.79], [7.5, 6.16, 34.4], [6.58, 4.81, 32.05], [7.46, 6.18, 29.68], [0.2, 3.43, 39.05], [7.49, 2.06, 36.79], [0.2, 3.43, 34.4], [7.51, 2.07, 32.0], [0.17, 3.47, 29.69], [5.67, 3.43, 39.05], [4.76, 2.06, 36.79], [5.67, 3.43, 34.4], [4.75, 2.05, 32.01], [5.63, 3.47, 29.78]], "largest_force_eV_per_A": 0.057}, "run_times": ["structure search with the learned potential PET-MAD and D3 (117 atoms): 122 s on 16 vCPUs (AMD EPYC).", "r²SCAN+rVV10 potentials and edges of a bulk crystal in our DFT code (6 atoms): 11 s on 16 vCPUs (AMD EPYC).", "HSE06 band edges of a bulk crystal in our DFT code (6 atoms): 23 s on 16 vCPUs (AMD EPYC).", "r²SCAN+rVV10 relaxation of a slab in our DFT code, 3 runs (45 to 117 atoms): 30 to 373 s each on 16 vCPUs (AMD EPYC, Intel Xeon).", "r²SCAN+rVV10 single point of a slab in our DFT code, 3 runs (45 to 117 atoms): 28 to 670 s each on 16 vCPUs (AMD EPYC, Intel Xeon)."]}